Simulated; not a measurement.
{"material": "F-43m AlSb(111)B on P6₃/mmc MoSe₂(0001)", "family": "junctions of semiconductors and insulators", "design": {"substrate": "MoSe2", "film": "AlSb", "fit": 1}, "method": "One abrupt interface between two stoichiometric slabs in vacuum, at 0 K, with the film strained to the substrate. Indices are on the axes of each space group's standard setting. Each crystal was relaxed beforehand in r²SCAN+rVV10 in VASP. The learned potential PET-MAD ranked its faces and endings, and with D3 chose the arrangement, and but for magnetic metals and some other magnets set the film's thinning and inner displacements and each slab's far face, which DFT holds as they are. r²SCAN+rVV10 in our DFT code (PAW, 480 eV, dipole correction) relaxed up to 6 Å on each side of the interface, and the same atoms of each slab alone, for up to three pairs of endings. The values are those of the pair with the highest work of separation less the cost of its two cuts, which is the potential's less what the bare slabs gain in DFT. Band edges are those of the unstrained bulk crystals in HSE06, plus any spin–orbit shift from r²SCAN in VASP, lined up by the atoms' potentials in each slab's middle, and followed to the interface along any field there.", "check_against_measurements": {"summary": "The valence offsets were compared with published measurements on 103 pairs, whatever face was measured, and the conduction offsets on 40, many of them derived from measured gaps. They were 0.91 and 0.93 eV off (root mean square). Half of the valence offsets were within 0.38 eV, but 19 missed by over 1 eV, and the worst by 3.9 eV. Sorted afterwards, those with a face that is said to be made neutral by a partly filled plane, or with a warning of a field, did no better than predicting no change, and those with a gap of over 6 eV were about 1.2 eV off. The work and the dipole are unchecked. About a fifth of the library was added after this comparison: most of its magnets, ordered alloys and semimetals, every crystal of over 24 atoms, and those with Pr, Nd or a noble gas.", "properties": {"valence offset": {"bar": "missed, with a mean error in a change of 0.92 eV, against a bar of 0.35 and 1.76 for predicting no change", "least_change_taken_as_resolved": "0.95 eV"}, "conduction offset": {"bar": "missed, with a mean error in a change of 0.70 eV, against a bar of 0.35 and 1.42 for predicting no change", "least_change_taken_as_resolved": "0.95 eV"}}}, "known_limit": "Our DFT code often warns that a k-mesh, which is shifted off Γ, lacks the crystal's symmetry. For 107 bulk crystals with that warning, the HSE06 gaps were within 0.1 eV of VASP's. Its effect on the slabs is untested.", "warnings": ["Nothing tests how far the two crystals would react in time, or whether this interface could be grown. Other faces, endings or oxygen contents can give very different values."], "caution": "Some of these results are doubtful; see the notes after them.", "substrate": {"formula": "MoSe2", "space_group": "P6_3/mmc", "lattice_lengths_A": [3.31, 3.31, 13.126], "face": "(0001)", "cells_in_the_ending": 1, "outer_planes_before_relaxing": "Se, Mo at 1.7 Å", "on_the_relaxed_bare_face": "each element's outermost atom lies at a depth of 0.0 Å for Se and 1.7 Å for Mo", "hse06_gap_eV": 1.4, "r2scan_rvv10_gap_without_spin_orbit_coupling_eV": 1.0, "spin_orbit_coupling_included": true, "bare_ionisation_energy_eV": 5.4, "bare_electron_affinity_eV": 4.0}, "film": {"formula": "AlSb", "space_group": "F-43m", "lattice_lengths_A": [6.165, 6.165, 6.165], "face": "(111)B", "cells_in_the_ending": 4, "outer_planes_before_relaxing": "Al, Sb₄ at 2.7 Å", "on_the_relaxed_bare_face": "each element's outermost atom lies at a depth of 0.0 Å for Al and 0.8 Å for Sb", "note": "The lattice lengths are the unstrained crystal's, and the bare levels the strained film's.", "hse06_gap_eV": 1.55, "r2scan_rvv10_gap_without_spin_orbit_coupling_eV": 1.45, "spin_orbit_coupling_included": true, "bare_ionisation_energy_eV": 4.85, "bare_electron_affinity_eV": 3.29}, "fit": "4 cells of AlSb(111)B on 7 of MoSe₂(0001), with [10-1] along [5-4-10], in 66.4 Å² and 140 atoms; the film is strained by +0.4% and +0.4% in the plane and −0.2% along its normal", "values": {"valence_offset_eV": 0.91, "conduction_offset_eV": 1.06, "work_of_separation_J_per_m2": 0.4, "shortest_distance_across_A": 2.51, "interface_dipole_eV": 0.36, "alignment": "staggered (type II), with the lower conduction edge in MoSe₂ and the higher valence edge in AlSb"}, "standard_errors": {}, "definitions": {"valence_offset_eV": "The film's valence edge less the substrate's.", "conduction_offset_eV": "The film's conduction edge less the substrate's.", "work_of_separation_J_per_m2": "The energy to part the interface into two relaxed slabs, with the film still strained.", "shortest_distance_across_A": "The shortest distance between an atom of the substrate and one of the film.", "interface_dipole_eV": "How far joining raises the film's levels against the substrate's, from where a common vacuum level puts them."}, "search": ["the learned potential PET-MAD, with D3's dispersion, relaxed 32 placings of 2 pairs of endings, and has a work of separation of 0.44 J/m² for this one", "MoSe₂ ends, before relaxing and in one cell of its face, in Se, Mo at 1.7 Å", "AlSb(111)B is made neutral by a partly filled outer plane, and ends, before relaxing and in 4 cells of its face, in Al, Sb₄ at 2.7 Å"], "other_endings": ["in the same DFT with AlSb ending in Sb₃, Al₄ at 0.9 Å, which ranks 0.29 J/m² behind: valence offset −0.04 eV, conduction offset +0.11 eV, dipole +0.14 eV and work of separation 0.26 J/m², with a bare ionisation energy of 5.57 eV for AlSb and Sb–Se nearest across (its joined cell's furthest atom, of Al, moved 0.75 Å; less sure, for a field in a slab and states deep in a bare slab's gap)"], "bonding": "shortest distance across 2.51 Å (Al–Se, the film's atom first); contacts within 1.17 times their covalent radii and 0.7 Å of both atoms' shortest: Al–Se 1.5 per nm² at 2.51 Å", "structure": {"cell_A": [[-1.655, 8.6, 0.0], [-6.62, -5.733, 0.0], [0.0, 0.0, 61.44]], "symbols": "Se Mo Se Se Mo Se Se Mo Se Se Mo Se Se Mo Se Se Mo Se Se Mo Se Se Mo Se Se Mo Se Se Mo Se Se Mo Se Se Mo Se Se Mo Se Se Mo Se Se Mo Se Se Mo Se Se Mo Se Se Mo Se Se Mo Se Se Mo Se Se Mo Se Se Mo Se Se Mo Se Se Mo Se Se Mo Se Se Mo Se Se Mo Se Se Mo Se Al Al Al Sb Sb Sb Sb Al Al Al Al Sb Sb Sb Sb Al Al Al Al Sb Sb Sb Sb Al Al Al Al Sb Sb Sb Sb Al Al Al Al Sb Sb Sb Sb Al Al Al Al Sb Sb Sb Sb Al Al Al Al Sb Sb Sb Sb Al", "substrate_atoms": 84, "positions_from_the_learned_potential_A": [[-3.31, -1.91, 6.63], [-4.96, -0.96, 8.28], [-3.31, -1.91, 9.93], [-4.96, -0.96, 13.21], [-3.31, -1.91, 14.87], [-4.96, -0.96, 16.53], [-3.31, -1.91, 19.78], [-4.96, -0.96, 21.44], [-3.31, -1.91, 23.1], [-4.93, -0.95, 26.4], [-3.25, -1.92, 28.04], [-4.93, -0.95, 29.64], [-4.96, 0.96, 6.63], [-6.62, 1.91, 8.28], [-4.96, 0.95, 9.93], [-6.62, 1.91, 13.21], [-4.96, 0.96, 14.87], [-6.62, 1.91, 16.53], [-4.96, 0.96, 19.78], [-6.62, 1.91, 21.44], [-4.96, 0.96, 23.1], [-6.58, 1.92, 26.38], [-4.93, 0.99, 28.04], [-6.59, 1.94, 29.69], [-1.65, 0.96, 6.63], [-3.31, 1.91, 8.28], [-1.65, 0.95, 9.93], [-3.31, 1.91, 13.21], [-1.66, 0.96, 14.87], [-3.31, 1.91, 16.53], [-1.66, 0.96, 19.78], [-3.31, 1.91, 21.44], [-1.66, 0.96, 23.1], [-3.28, 1.92, 26.38], [-1.63, 0.95, 28.03], [-3.28, 1.91, 29.69], [-3.31, 3.82, 6.63], [-4.96, 4.78, 8.28], [-3.31, 3.82, 9.93], [-4.96, 4.78, 13.21], [-3.31, 3.82, 14.87], [-4.96, 4.78, 16.53], [-3.31, 3.82, 19.78], [-4.96, 4.78, 21.44], [-3.31, 3.82, 23.1], [-4.93, 4.78, 26.38], [-3.28, 3.83, 28.05], [-4.93, 4.78, 29.7], [-6.62, 3.82, 6.63], [-6.62, -3.82, 8.28], [-6.62, 3.82, 9.93], [-6.62, -3.82, 13.21], [-6.62, 3.82, 14.87], [-6.62, -3.82, 16.53], [-6.62, 3.82, 19.78], [-6.62, -3.82, 21.44], [-6.62, 3.82, 23.1], [-6.59, -3.82, 26.38], [-6.59, 3.83, 28.03], [-6.61, -3.84, 29.68], [-6.62, -1.91, 6.63], [-1.65, 4.78, 8.28], [-6.62, -1.91, 9.93], [-1.66, 4.78, 13.21], [-6.62, -1.91, 14.87], [-1.66, 4.78, 16.53], [-6.62, -1.91, 19.78], [-1.66, 4.78, 21.44], [-6.62, -1.91, 23.1], [-1.62, 4.77, 26.38], [-6.61, -1.92, 28.04], [-1.63, 4.78, 29.69], [-1.65, 6.69, 6.63], [-1.65, -0.96, 8.28], [-1.65, 6.69, 9.93], [-1.66, -0.96, 13.21], [-1.66, 6.69, 14.87], [-1.66, -0.96, 16.53], [-1.66, 6.69, 19.78], [-1.66, -0.96, 21.44], [-1.66, 6.69, 23.1], [-1.62, -0.96, 26.37], [-1.61, 6.69, 28.03], [-1.6, -0.96, 29.68], [-2.22, 6.02, 54.77], [-5.01, -1.05, 54.78], [-1.45, 2.03, 54.78], [-2.34, -0.53, 54.69], [-6.38, 1.18, 54.81], [-3.45, 3.72, 54.81], [-5.46, -3.61, 54.81], [-2.35, -0.52, 51.98], [-6.49, 0.91, 52.13], [-3.17, 3.78, 52.13], [-5.66, -3.39, 52.13], [-4.01, 1.4, 51.17], [-8.12, 2.82, 51.18], [-4.83, 5.67, 51.18], [-7.31, -1.48, 51.2], [-4.0, 1.38, 48.52], [-8.14, 2.81, 48.52], [-4.83, 5.68, 48.52], [-7.31, -1.49, 48.52], [-5.65, 3.29, 47.64], [-1.52, 1.86, 47.64], [-4.83, -1.01, 47.64], [-2.34, 6.16, 47.64], [-5.65, 3.29, 44.97], [-1.52, 1.86, 44.97], [-4.83, -1.01, 44.97], [-2.34, 6.16, 44.97], [-5.65, -3.4, 44.09], [-3.17, 3.77, 44.09], [-6.48, 0.9, 44.09], [-2.34, -0.53, 44.09], [-5.65, -3.4, 41.42], [-3.17, 3.77, 41.42], [-6.48, 0.9, 41.42], [-2.34, -0.53, 41.42], [-7.31, -1.49, 40.54], [-4.83, 5.68, 40.54], [-8.14, 2.81, 40.54], [-4.0, 1.38, 40.54], [-7.31, -1.49, 37.87], [-4.83, 5.68, 37.87], [-8.14, 2.81, 37.87], [-4.0, 1.38, 37.87], [-2.34, 6.16, 36.91], [-4.82, -1.01, 37.32], [-1.51, 1.85, 36.91], [-5.66, 3.29, 36.91], [-2.39, 6.04, 34.17], [-4.84, -1.0, 34.77], [-1.6, 1.97, 34.16], [-5.52, 3.31, 34.17], [-2.48, -0.54, 33.48], [-6.4, 0.81, 33.46], [-3.17, 3.78, 33.04], [-5.6, -3.27, 33.46], [-4.82, -1.0, 32.13]], "relaxed_positions_A": [[-3.31, -1.91, 6.63], [-4.96, -0.96, 8.28], [-3.31, -1.91, 9.93], [-4.96, -0.96, 13.21], [-3.31, -1.91, 14.87], [-4.96, -0.96, 16.53], [-3.31, -1.91, 19.78], [-4.96, -0.96, 21.44], [-3.31, -1.91, 23.1], [-4.93, -0.96, 26.39], [-3.24, -1.93, 28.02], [-4.93, -0.96, 29.62], [-4.96, 0.96, 6.63], [-6.62, 1.91, 8.28], [-4.96, 0.95, 9.93], [-6.62, 1.91, 13.21], [-4.96, 0.96, 14.87], [-6.62, 1.91, 16.53], [-4.96, 0.96, 19.78], [-6.62, 1.91, 21.44], [-4.96, 0.96, 23.1], [-6.58, 1.92, 26.35], [-4.93, 0.99, 28.02], [-6.59, 1.93, 29.67], [-1.65, 0.96, 6.63], [-3.31, 1.91, 8.28], [-1.65, 0.95, 9.93], [-3.31, 1.91, 13.21], [-1.66, 0.96, 14.87], [-3.31, 1.91, 16.53], [-1.66, 0.96, 19.78], [-3.31, 1.91, 21.44], [-1.66, 0.96, 23.1], [-3.28, 1.92, 26.36], [-1.63, 0.95, 28.01], [-3.27, 1.91, 29.69], [-3.31, 3.82, 6.63], [-4.96, 4.78, 8.28], [-3.31, 3.82, 9.93], [-4.96, 4.78, 13.21], [-3.31, 3.82, 14.87], [-4.96, 4.78, 16.53], [-3.31, 3.82, 19.78], [-4.96, 4.78, 21.44], [-3.31, 3.82, 23.1], [-4.92, 4.77, 26.36], [-3.27, 3.82, 28.03], [-4.93, 4.77, 29.69], [-6.62, 3.82, 6.63], [-6.62, -3.82, 8.28], [-6.62, 3.82, 9.93], [-6.62, -3.82, 13.21], [-6.62, 3.82, 14.87], [-6.62, -3.82, 16.53], [-6.62, 3.82, 19.78], [-6.62, -3.82, 21.44], [-6.62, 3.82, 23.1], [-6.6, -3.82, 26.35], [-6.59, 3.83, 28.01], [-6.6, -3.84, 29.68], [-6.62, -1.91, 6.63], [-1.65, 4.78, 8.28], [-6.62, -1.91, 9.93], [-1.66, 4.78, 13.21], [-6.62, -1.91, 14.87], [-1.66, 4.78, 16.53], [-6.62, -1.91, 19.78], [-1.66, 4.78, 21.44], [-6.62, -1.91, 23.1], [-1.63, 4.77, 26.36], [-6.62, -1.93, 28.02], [-1.63, 4.78, 29.69], [-1.65, 6.69, 6.63], [-1.65, -0.96, 8.28], [-1.65, 6.69, 9.93], [-1.66, -0.96, 13.21], [-1.66, 6.69, 14.87], [-1.66, -0.96, 16.53], [-1.66, 6.69, 19.78], [-1.66, -0.96, 21.44], [-1.66, 6.69, 23.1], [-1.62, -0.96, 26.35], [-1.61, 6.68, 28.0], [-1.6, -0.96, 29.67], [-2.22, 6.04, 54.77], [-5.01, -1.03, 54.78], [-1.46, 2.05, 54.78], [-2.35, -0.51, 54.69], [-6.38, 1.19, 54.82], [-3.46, 3.74, 54.82], [-5.46, -3.6, 54.81], [-2.35, -0.51, 51.98], [-6.49, 0.92, 52.13], [-3.18, 3.79, 52.13], [-5.66, -3.37, 52.13], [-4.02, 1.42, 51.18], [-8.12, 2.84, 51.18], [-4.84, 5.69, 51.18], [-7.32, -1.46, 51.2], [-4.0, 1.39, 48.52], [-8.14, 2.83, 48.52], [-4.83, 5.69, 48.52], [-7.31, -1.47, 48.52], [-5.66, 3.3, 47.64], [-1.52, 1.87, 47.64], [-4.83, -1.0, 47.64], [-2.35, 6.17, 47.64], [-5.66, 3.3, 44.97], [-1.52, 1.87, 44.97], [-4.83, -0.99, 44.97], [-2.35, 6.17, 44.97], [-5.66, -3.38, 44.09], [-3.17, 3.78, 44.09], [-6.48, 0.92, 44.09], [-2.35, -0.52, 44.09], [-5.66, -3.38, 41.42], [-3.17, 3.78, 41.42], [-6.48, 0.92, 41.42], [-2.35, -0.52, 41.42], [-7.31, -1.47, 40.54], [-4.83, 5.69, 40.54], [-8.14, 2.83, 40.54], [-4.0, 1.39, 40.54], [-7.31, -1.47, 37.87], [-4.83, 5.69, 37.87], [-8.14, 2.83, 37.87], [-4.0, 1.39, 37.87], [-2.35, 6.18, 36.9], [-4.83, -1.0, 37.31], [-1.51, 1.86, 36.9], [-5.67, 3.3, 36.9], [-2.41, 6.02, 34.17], [-4.84, -0.99, 34.77], [-1.61, 1.98, 34.17], [-5.52, 3.32, 34.18], [-2.48, -0.55, 33.43], [-6.42, 0.81, 33.43], [-3.18, 3.77, 33.01], [-5.61, -3.26, 33.45], [-4.84, -1.0, 32.13]], "largest_force_eV_per_A": 0.034}, "notes_on_the_results": {"warnings": ["Alone, the slab of AlSb has states deep in its gap, as a face that isn't fully reconstructed does. Its bare levels, the dipole and the work may therefore be far from a real surface's, and so may the line-up where the crystals hardly bond.", "The joined cell has rearranged, moving an atom of Al in AlSb by 2.9 Å, and another search could end elsewhere.", "Alone, the slab of AlSb has rearranged, moving an atom of Al by 3.0 Å. Its bare levels are that slab's, and the work is measured against it."]}, "run_times": ["structure search with the learned potential PET-MAD and D3 (140 atoms): 340 s on 16 vCPUs (AMD EPYC).", "r²SCAN+rVV10 potentials and edges of a bulk crystal in our DFT code, 2 runs (2 to 6 atoms): 5 to 8 s each on 16 vCPUs (AMD EPYC).", "HSE06 band edges of a bulk crystal in our DFT code, 2 runs (2 to 6 atoms): 9 to 15 s each on 16 vCPUs (AMD EPYC).", "r²SCAN+rVV10 relaxation of a slab in our DFT code, 5 runs (56 to 140 atoms): 30 to 247 s each on 16 vCPUs (AMD EPYC).", "r²SCAN+rVV10 single point of a slab in our DFT code, 5 runs (56 to 140 atoms): 39 to 376 s each on 16 vCPUs (AMD EPYC, Intel Xeon)."]}